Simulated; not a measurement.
{"film": "amorphous In–Ga–Zn oxide (In:Ga:Zn = 2:3:1)", "defect": "an added O₂ molecule", "series": "O₂ molecules in amorphous In–Ga–Zn oxide (In:Ga:Zn = 2:3:1), from site to site", "method": "Plane-wave PAW DFT in our DFT code, at the one k-point (¼, ¼, ¼) and at the film's own fixed lattice. r²SCAN found the structures, with the middle of a smooth cutoff at 330 eV in the searches and then at 540 eV. HSE06, DD-PBE0 and HISS are single points at those structures, at 510 eV. DD-PBE0 has 1/ε∞ = 0.282 of exact exchange, by the film's calculated ε∞, and HISS is a double range-separated hybrid. An even number of electrons was relaxed without spin, and then tested for a lower magnetic state in r²SCAN, but not in the hybrids. \"HSE06, relaxed\" is no single point, but has each structure converged again in HSE06. At each charge DFT relaxed starting structures about the site. Where a first round of those gave a form of the wanted sort, with an even number of electrons, a learned potential proposed more. The lowest form of that sort was taken, which needn't be the lowest in the cell. Where hops were searched, it then settled, step by step, into any lower minimum that it reaches with its charge kept, either over less than 0.2 eV or, if that minimum is no hop away, by a way no higher than its lowest hop. The film wasn't annealed about it. The two added O stay bonded: as a molecule at 0, a superoxide at −1 and a peroxide at −2. Unlike other even forms, the molecule was relaxed with spin, as a triplet, and has to keep at least 1.4 of its spin of 2 on its own atoms. Two separate added O may lie lower, and so may the charge −4, as two oxide ions. The first starts lay within about 3.5 Å of the chosen O, and were followed wherever they relaxed to. No dispersion correction was added, which would lower a molecule's energy in the film. Its turning and rattling are treated as harmonic vibrations, which is crude in a wide void. A hop moves the defect by over 1.5 Å, or changes which anions are bonded to each other. It keeps its charge all the way, and in r²SCAN has a barrier back of at least 0.15 eV. Ways on which the charge leaves for a band weren't aimed at, and don't count. A hop may only cross the void that it's in, and leaving that can take several times as much, so the lowest doesn't show how mobile it is. It starts beside its cell's widest void, so the barriers to leaving that are probably higher than those between narrower places. Only the triplet's moves to other voids were aimed at, and at most sites only to those in which the molecule has at least 1.6 of its spin. That shuts out narrow voids, and any where it shares its spin with the film's O. A way counts if it keeps 1.4 at every minimum, though it may have less at a saddle. Splitting, or bonding to the film's O as a singlet, may be easier. A hop's barrier is r²SCAN's highest saddle over the start, with no zero-point energy or correction for images. Where it has several, those within 0.1 eV of that one were tested too, and some lower ones, as where its prefactor is large. Its rate adds the waiting time over any of them that lengthens the wait by a quarter or more in some method. An untested one may still be the slowest. A rate is along that one way, and counts no time in any minimum but the start. A hop's end may fall further. A single hop may be undone, so these aren't the activation energies of diffusion. Climbing-image nudged elastic bands (NEBs) ran towards the likeliest neighbouring minima. A saddle was sought at each hump, and any that converged was relaxed down both sides, until saddles, or NEBs with no hump, joined the two ends, or a few rounds had run. The lowest hops found are given, with each sort of end in turn. Rates are from harmonic transition-state theory with quantum modes and no thermal expansion, times Skodje and Truhlar's tunnelling factor for a parabolic barrier. A prefactor is one saddle's rate divided by exp(−barrier/kT), so it includes the zero-point energy, which the barrier leaves out. Every method's rate has r²SCAN's prefactor, in which any other mode within 15 cm⁻¹ of zero counts as 15. The modes are the whole cell's, at the lower cutoff. Structures and charges are r²SCAN's. A way that was still unjoined after a few rounds of NEBs was dropped, unless those put it under every joined hop, in which case more were run. In, Ga and Zn count as bonded to O, F or N within 2.65, 2.35 and 2.5 Å, and to Cl within 0.35 more. Two anions are bonded within 2.1 Å, or 2.3 with Cl. A metal's count of O leaves out an added O₂. Its bond to O is broken or made if it passes that length by 0.15 Å on both sides.", "film's_making": "The film is modelled by 8 cubic, periodic and stoichiometric cells of 174 atoms, with no surface and no hydrogen of their own. A learned potential cooled each from a melt, at 10 K/ps from 1,900 to 700 K, at no pressure. r²SCAN relaxed the cells to zero pressure, though a cube keeps a shear stress of about 1 GPa, and aged them: it put a vacancy (neutral, and +2) or a proton at each O, or a hydride beside each metal atom, relaxed, undid that and relaxed again, and kept any form that was over 0.04 eV lower with no O–O or metal–metal bond. A wider search can still find lower ones. A sputtered or ALD film isn't made so, and its structure may differ.", "known_errors": "At 14 sites of seven such defects in two compositions, r²SCAN's search was repeated with about twice the starts and paths. Two, of F and Cl in an O's place, found lower starts and hadn't ended. Of the others' 14 lowest barriers, eight stayed within 0.05 eV, and six fell, by 3 to 23%, so a lower hop is often missed. Converged again in cells four times as large, in r²SCAN at the lower cutoff, 13 barriers moved by 0.06 eV (root mean square; 4% of their mean), and one of them by about 20%. Another, which moves 26 atoms, didn't converge there. At the same structures, 94 r²SCAN barriers, none of them O₂'s, differed in VASP by 0.05 eV (root mean square; 4% of their mean), and the oxide ion's by 9%. Against the RPA at the same structures, 131 barriers of F, Cl, N₂ and the oxide ion differed by 8% in r²SCAN, 4% in HSE06, 5% in DD-PBE0 and 14% in HISS (root mean squares, over their mean of 1.3 eV). These defects' prefactors weren't tested, and nor was the harmonic approximation.", "lab_check": "We know of no measured barrier or rate that is surely this defect's, so these values are unchecked.", "cell": {"atoms": "In24 Ga36 Zn12 O102", "side_Å": 12.98, "film's_density_g/cm³": 5.81}, "site": "cell 2, site 138, an O that was chosen beside its cell's widest void", "charges": [{"charge": "0", "start": {"it_is": "a triplet O₂ molecule", "bonds": ["O–O at 1.211 Å"], "its_anions": [{"atom": "O", "its_metals_(and_how_many_O_each_has)": "In at 2.56 Å (5 O)", "Bader_charge_e": -0.08, "spin": 0.89}, {"atom": "O", "its_metals_(and_how_many_O_each_has)": "none", "Bader_charge_e": -0.05, "spin": 0.9}]}, "other_charges'_lowest_forms,_with_electrons_at_the_conduction_edge": {"−1": {"away_Å": 0.3, "over_this_start,_with_that_move_but_no_barrier_eV": {"r²SCAN": -0.33, "HSE06": -0.56, "DD-PBE0": -0.98, "HISS": -1.0, "HSE06, relaxed": -0.59}}, "−2": {"away_Å": 4.3, "over_this_start,_with_that_move_but_no_barrier_eV": {"r²SCAN": -0.85, "HSE06": -1.33, "DD-PBE0": -2.18, "HISS": -2.09, "HSE06, relaxed": -1.4}}}, "search": "12 relaxations at neighbouring places, 14 NEBs and 9 saddles, some of which may be the same", "hops": "None with a converged saddle, and its charge and spin kept all the way, was found within about 3.5 eV, which doesn't show that there is none.", "notes": ["In r²SCAN, HSE06, DD-PBE0, HISS and relaxed HSE06, another charge's lowest form lies under this one, so it may sooner change its charge in a film that has free electrons. Doing so in place may take more."]}], "note_on_the_runs": "A run of rough relaxations has up to four, with the time of all and the steps of the longest.", "run_times": ["rough r²SCAN relaxations of a search, in our DFT code, 3 runs (176 atoms): 951 to 1,976 s each on 8 vCPUs (Intel Xeon).", "rough r²SCAN bands, with their saddles and descents, in our DFT code, 14 runs (176 atoms): 296 to 10,638 s each on 8 vCPUs (AMD EPYC, Intel Xeon)."]}